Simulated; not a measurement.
{"formula": "Lu5Ga3O", "space_group": "I4/mcm", "property": "orbital make-up of the electronic states", "method": {"name": "r²SCAN, with Löwdin's projections of the states", "program": "our DFT code", "known_error": "In our tests on 61 crystals, our DFT code and VASP agreed within 0.05 eV on a centre and 1 point on a share nine times in ten, but another choice of orbitals often changes a share by 10 to 60% of itself, and typically moves a centre by 0.1 eV, or by 0.3 for an early metal's d and 0.7 for a metal's p."}, "notes": ["Our DFT code projects the states on free atoms' orbitals, made orthogonal by Löwdin's method, and our own script averages over energy, so counts and shares are approximate.", "A shell's centre is the mean energy of the middle 80% of its filled states, over all its element's atoms, and its marks are the means around their 10% and 90% points. Its count includes its share of the bonds, so a formally empty shell has one too.", "What a shell has below the lowest energy that is counted, as in the 2s bands of N, O and F, is left out, so its count can be short.", "Energies are from the Fermi level, and states are counted down to −12 eV, or −17 for Ga 4s. A shell may have gaps between its marks, so its centre is a mean and needn't be a level. Weight in a distant band can pull a mark far out, and the centre too.", "Densities of states are of both spins, and are converged to about 5%, except beside narrow peaks and in dips. Those at the Fermi level are averaged over about 0.1 eV, so beside a steep edge they take in its tail.", "The rest of the states lies in shells that aren't named, such as most elements' outer s, or in no orbital, as between the atoms. Most metals' empty p shells aren't projected on, so their neighbours' counts and shares take in part of that weight.", "The d shell of Lu is wide enough to take in part of the neighbours' states, so its weight in the filled states and at the Fermi level can be too high.", "r²SCAN puts Lu's filled 4f levels too high, so their centre is too shallow.", "These states are calculated without spin–orbit coupling, which would split Lu 4f."], "caution": "The crystal's structure or ground state is in some doubt; see the notes after the results.", "values": {"filled_shells": {"Lu 5d": {"electrons_per_atom": 1.8, "centre_eV": -2.66, "lower_mark_eV": -6.6, "upper_mark_eV": -0.6}, "Lu 4f": {"electrons_per_atom": 14.0, "centre_eV": -5.26, "lower_mark_eV": -5.3, "upper_mark_eV": -5.1}, "Ga 4s": {"electrons_per_atom": 1.1, "centre_eV": -6.5, "lower_mark_eV": -8.2, "upper_mark_eV": -3.6}, "Ga 4p": {"electrons_per_atom": 2.6, "centre_eV": -1.89, "lower_mark_eV": -4.7, "upper_mark_eV": -0.6}, "O 2p": {"electrons_per_atom": 4.8, "centre_eV": -6.17, "lower_mark_eV": -6.8, "upper_mark_eV": -4.3}}, "states_at_the_fermi_level_per_eV_per_atom": 0.13, "mean_states_per_eV_per_atom_in_ranges_from_the_fermi_level": {"−1.5 to 0 eV": 0.58, "−0.3 to 0 eV": 0.085, "0 to 0.3 eV": 0.51, "0 to 1.5 eV": 0.65}, "shares_at_the_fermi_level_percent": {"Lu 5d": 72, "Ga 4p": 18, "O 2p": 2, "Ga 4s": 1, "the rest": 7}, "states_at_the_fermi_level_per_eV_per_atom_of_its_element": {"Lu 5d": 0.17, "Lu 4f": 0.001, "Ga 4s": 0.003, "Ga 4p": 0.073, "O 2p": 0.019}}, "structure": {"cell": {"a": 7.464, "c": 13.728}, "sites": [["Lu", "4c", 0, 0, 0], ["Lu", "16l", 0.1593, 0.6593, 0.1493], ["Ga", "4a", 0, 0, 0.25], ["Ga", "8h", 0.3739, 0.8739, 0], ["O", "4b", 0, 0.5, 0.25]], "relaxed_in": "r²SCAN", "starting_structure": "a guess, made by putting other elements into another crystal's structure, and relaxing or resizing it with learned potentials"}, "ground_state": {"method": "r²SCAN", "program": "our DFT code", "energy_above_hull_meV_per_atom": 0, "magnetic_order": "none"}, "notes_on_the_results": {"notes": ["Within 1.5 eV of the Fermi level the density of states, per eV and atom and averaged over about 0.1 eV, is highest (1.12) at +0.55 eV. It stays above half of that from +0.12 to +1.08 eV. Within 1.5 eV of the Fermi level it is lowest (0.079) at −0.15 eV.", "The remaining notes are on the crystal's structure and ground state.", "The ground state's bands, in r²SCAN, touch or overlap only slightly, and that functional can close a real gap."]}, "run_times": {"this_property": ["Our DFT code, r²SCAN single point with density of states (18 atoms, 6×6×6 k-mesh, 10×10×10 k-mesh for the density of states): 57 s on 16 vCPUs (AMD EPYC)."]}}